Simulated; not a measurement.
{"reaction": "Al(C2H5)3 + HCl → Al(C2H5)2Cl + C2H6", "what": "Protolysis in the gas: the Cl of HCl takes the place of C2H5 on Al, and that leaves with its H.", "about": "One reaction of two uncharged molecules in the gas. The first is a precursor for atomic layer or chemical vapour deposition, a fragment of one or the product of its earlier exchanges, and the other a co-reactant, etchant, by-product or radical that it may meet. Such reactions run where doses overlap, and are only analogues of those on a surface. The reaction was listed by rule, so the same pair may react faster in another way, and its molecules may never have been made. Each is taken as a monomer, though some, such as BH3 and many of Al's, dimerise. Formulas show which atoms are joined, and no multiple bonds.", "method": {"program": "PySCF 2.15.1, in Gaussian basis sets with density fitting. Elements beyond Kr have scalar-relativistic core potentials, and lighter ones no relativity.", "search": "The learned potential OrbMol-v2 searched each molecule's shapes, conformers and spins. It sought the path from random guesses with the bonds half made, and by drawing the free molecules together, and followed each saddle down on both sides. Isomers of one complex are taken to interconvert freely.", "structures": "The lowest few forms of each molecule and the lowest path's saddles were relaxed in ωB97X-D3(BJ), in def2-TZVP with def2-SVP on C and H. So were that path's intermediates, and the reactants' complex and the deepest one where the potential binds them by over 34 kJ/mol, in one whole spin. That functional also gave the harmonic vibrations (by finite differences), the dipoles, the Mayer bond orders and the Hirshfeld charges, whose free atoms are spherical, spin-restricted Hartree–Fock ones.", "energies": "Single points on those structures in def2-TZVPD, with no counterpoise correction. ωB97M-V is the main method, and each molecule has the spin that is lowest in it. Open shells are unrestricted, and so is a singlet saddle, pair's complex or molecule with a partly filled d shell, where ωB97X-D3(BJ) finds that lower. Those states were tested for stability only in that functional, from which the others start. The d⁰ molecules of Cr, Ru and Os were tested too, unless a doubt says otherwise, but are taken as open shells only where all four functionals prefer that by 8 kJ/mol or more, since exact exchange favours it. Other singlet molecules are restricted and untested. r²SCAN has no exact exchange, and usually puts barriers too low. Spin–orbit coupling is left out, but for the levels of free O, OH and halogen atoms, which are from separate first-order PBE0 runs in our DFT code.", "CCSD(T)": "On restricted Hartree–Fock orbitals with a frozen core, in def2-TZVPP, plus MP2's change on going to def2-QZVPP. It isn't extrapolated to a complete basis. Transition metals' outer s and p shells, and the d shells of Ga to Br and In to I, are correlated in these valence bases with no counterpoise correction, which overbinds their saddles and complexes (by up to 26 kJ/mol, or 39%, in a few tests in MP2).", "thermal_terms": "Ideal gases at 1 bar, of rigid rotors with unscaled harmonic vibrations, each in one conformer. The entropy of modes under about 100 cm⁻¹ is damped by Grimme's formula. All the methods share these terms.", "rates": "Transition-state theory from the free reactants over each saddle, with Eckart's tunnelling. That is in series with their meeting, as hard spheres 5 Å across, and with the products' parting, by detailed balance with such a meeting (or for a single product, with its falling apart at kT/h). They're forward rates, in the limit of high pressure, with any complex in a steady state. An error of 10 kJ/mol changes one eightfold at 300 °C. The shared entropies' error can be tenfold too, and isn't in the spread."}, "known_errors": ["Against measurements on small molecules, ωB97M-V missed three of our five marks. Its reaction enthalpies are off by 7 kJ/mol on average (8%) in 27 cases with no transition metal, which passed, and by 20 (24%) in 14 with one, which missed. Its 16 rates of abstraction are off threefold on average, which passed. Its 12 other rates are off twentyfold, and their changes between like cases by 106%, which missed. The worst are its only two of transition metals: Ti(NMe2)4 with NH3 is ten million times too slow, for no known reason, and Fe(CO)4 with H2, which changes spin, 20,000 times too fast. Its 20 activation energies are off by 7 kJ/mol (42%), which missed. In that order CCSD(T), which lacks that Ti case, is off by 6%, 16%, elevenfold, eightfold and 21%. Four more cases have no calculated rate. Nearly all the rates are of silanes and germanes, and none is of Mo, W, Ru, Rh or Ir, nor of an exchange between centres, a silylation, an addition to an oxo or a transfer of O.", "In 47 random cases with a rate, most of them small, a separate search from other random starts gave one over ten times higher in 1 (2%), by 300,000 times, and over ten times lower in 2.", "DFT refines only the potential's lowest saddle for a stage, unless that fails. "], "molecules": {"Al(C2H5)3": {"spin": "singlet", "reacting_bonds": ["Al–C 1.96 Å, order 1.03"], "charges_e": ["Al +0.57"], "dipole_D": 0.0, "symmetry_number": 3}, "HCl": {"spin": "singlet", "reacting_bonds": ["H–Cl 1.28 Å, order 0.99"], "dipole_D": 1.26, "symmetry_number": 1}, "Al(C2H5)2Cl": {"spin": "singlet", "reacting_bonds": ["Al–Cl 2.11 Å, order 1.14"], "charges_e": ["Al +0.56"], "dipole_D": 2.16, "symmetry_number": 2}, "C2H6": {"spin": "singlet", "reacting_bonds": ["H–C 1.10 Å, order 0.98"], "dipole_D": 0.0, "symmetry_number": 6}}, "reaction_enthalpy_at_298_K_kJ_mol": {"ωB97M-V": -183.4, "PW6B95-D3(BJ)": -188.1, "PBE0-D3(BJ)": -183.0, "r²SCAN-D4": -188.3, "CCSD(T)": -183.4, "range": "5.3 kJ/mol, 3% of their mean size", "signs": "agree"}, "of_which_zero_point_kJ_mol": 14.7, "reaction_entropy_at_298_K_J_mol_K": 3.8, "ωB97M-V_reaction_free_energy_at_1_bar_kJ_mol": {"100 °C": -185.2, "200 °C": -186.0, "300 °C": -186.5, "400 °C": -187.0}, "paths": [{"whole_spin": "singlet", "tries": 208, "path": "The lowest found. A lower one may exist.", "stages": [{"saddle_between": "the reactants' complex and the products' complex, by descents on the potential, whose saddle is like this one", "imaginary_mode_cm-1": "512i", "enthalpy_over_the_free_reactants_at_298_K_kJ_mol": {"ωB97M-V": -9.1, "PW6B95-D3(BJ)": -12.4, "PBE0-D3(BJ)": -21.9, "r²SCAN-D4": -26.8, "CCSD(T)": -4.4, "range": "22.4 kJ/mol, 150% of their mean size", "signs": "agree"}, "of_which_zero_point_kJ_mol": 4.0, "entropy_at_298_K_J_mol_K": -144.0, "parting": ["Al–C 2.04 Å, order 0.84", "H–Cl 1.39 Å, order 0.69"], "forming": ["Al–Cl 2.54 Å, order 0.39", "H–C 1.72 Å, order 0.15"], "charge_on_the_first_reactants_atoms_e": -0.05, "structure_Å": "Al 0.00 0.00 0.00; C 1.81 -0.09 0.74; H 1.74 -0.38 1.80; H 2.35 -0.92 0.24; C 2.61 1.22 0.60; H 3.63 1.14 1.02; H 2.11 2.05 1.12; H 2.72 1.52 -0.46; C -0.23 1.28 -1.57; H 0.57 0.80 -2.17; H 0.11 2.33 -1.54; C -1.58 1.17 -2.31; H -2.39 1.63 -1.72; H -1.56 1.66 -3.29; H -1.86 0.11 -2.46; C -1.32 -1.44 0.11; H -2.33 -1.03 -0.07; H -1.14 -2.16 -0.71; C -1.28 -2.16 1.47; H -2.02 -2.98 1.54; H -0.29 -2.62 1.66; H -1.47 -1.47 2.30; Cl -1.04 1.89 1.33; H -0.67 1.86 -0.01"}]}], "rates": {"°C": [100, 200, 300, 400], "log10_rate_constant_cm3_per_molecule_and_s": {"ωB97M-V": [-12.7, -12.7, -12.8, -12.8], "PW6B95-D3(BJ)": [-12.2, -12.4, -12.5, -12.5], "PBE0-D3(BJ)": [-10.9, -11.3, -11.6, -11.8], "r²SCAN-D4": [-10.2, -10.8, -11.2, -11.4], "CCSD(T)": [-13.4, -13.3, -13.3, -13.2], "range": [3.2, 2.5, 2.1, 1.8]}, "ωB97M-V_log10_chance_per_collision": [-3.3, -3.4, -3.5, -3.5], "ωB97M-V_limited_at_300_°C_by": "a saddle", "ωB97M-V_tunnelling_factor_at_the_highest_saddle": [1.0, 1.0, 1.0, 1.0]}, "doubts": ["Some of these results are doubtful; see the notes after them."], "notes_on_the_results": {"doubts": ["Its highest saddle lies below the free reactants in electronic energy, where transition-state theory overstates the rate. No barrier was sought on the way into the complex before it."]}, "run_times": ["search over shapes, conformers and spins, with the learned potential OrbMol-v2, 4 runs (2 to 22 atoms): 10 to 98 s each on 4 vCPUs (AMD EPYC).", "ωB97X-D3(BJ) relaxations and vibrations, and single points in four functionals, in PySCF, 2 runs (16 to 22 atoms): 462 to 856 s each on 8 vCPUs (AMD EPYC).", "ωB97X-D3(BJ) relaxations and vibrations, and single points in four functionals, in PySCF, 2 runs (2 to 8 atoms): 8 to 34 s each on 4 vCPUs (AMD EPYC).", "search for a reaction's path, with the learned potential OrbMol-v2, 2 runs (24 atoms): 556 to 844 s each on 16 vCPUs (AMD EPYC, Intel Xeon).", "ωB97X-D3(BJ) saddle search and vibrations, and single points in four functionals, in PySCF (24 atoms): 1,884 s on 8 vCPUs (AMD EPYC).", "CCSD(T) in a triple-zeta basis, and MP2 in that and a quadruple-zeta one, in PySCF, 2 runs (22 to 24 atoms): 1,993 to 7,148 s each on 32 vCPUs (AMD EPYC).", "CCSD(T) in a triple-zeta basis, and MP2 in that and a quadruple-zeta one, in PySCF, 2 runs (2 to 8 atoms): 4 to 32 s each on 4 vCPUs (AMD EPYC, Intel Xeon).", "CCSD(T) in a triple-zeta basis, and MP2 in that and a quadruple-zeta one, in PySCF (16 atoms): 795 s on 16 vCPUs (AMD EPYC)."]}